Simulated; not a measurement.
{"formula": "La3O2F5", "space_group": "Pnma", "property": "effective masses", "method": {"name": "r²SCAN without spin–orbit coupling or phonons, as the bare bands' conductivity masses, averaged over each edge's carriers at 300 K", "program": "The DFT code and BoltzTraP2 26.3.1"}, "notes": ["A carrier's mass is the harmonic mean over directions.", "The distance to the next band is the least at one k-point, among the states within 0.1 eV of the edge.", "A density-of-states mass gives the effective density of states at 300 K, and can lie under the conductivity mass where a band isn't parabolic.", "Values are capped at 50 mₑ. A heavier mass is only rough, and the interpolation's noise can make it far too light.", "The remaining notes are on the crystal's structure and ground state.", "The gap of a halide in r²SCAN is typically 25 to 35% too narrow, by our tests."], "caution": "Some of these results are doubtful; see the notes after them.", "structure": {"cell": {"a": 5.9, "b": 17.924, "c": 5.836}, "sites": [["La", "4c", 0.2454, 0.25, 0.0372], ["La", "8d", 0.2081, 0.5951, 0.9685], ["O", "8d", 0.0128, 0.1664, 0.2843], ["F", "4c", 0.3431, 0.25, 0.6196], ["F", "8d", 0.0619, 0.0086, 0.2384], ["F", "8d", 0.1495, 0.1279, 0.8373]], "relaxed_in": "r²SCAN", "starting_structure": "a guess, made by putting other elements into another crystal's structure, and relaxing or resizing it with learned potentials"}, "values": {"electron_mass_mₑ": 40, "electron_masses_by_direction_mₑ": {"along a": 24, "along c": "over 50", "along b": "over 50"}, "electron_density_of_states_mass_mₑ": 21, "effective_density_of_conduction_states_at_300_K_per_cm3": 2.4e+21, "conduction_bottom_at": "Γ", "distance_to_the_next_conduction_band_eV": 0.0, "hole_mass_mₑ": 3.9, "hole_masses_by_direction_mₑ": {"along a": 1.3, "along c": "over 50", "along b": "over 50"}, "hole_density_of_states_mass_mₑ": 9.2, "effective_density_of_valence_states_at_300_K_per_cm3": 7e+20, "valence_top_at": "Γ", "distance_to_the_next_valence_band_eV": 0.0}, "ground_state": {"method": "r²SCAN", "program": "dft", "energy_above_hull_meV_per_atom": 18, "magnetic_order": "none"}, "notes_on_the_results": {"notes": ["Electrons, whose edge lies at Γ: 23.9 mₑ along a, 56 along c and 65 along b, with a harmonic mean of 40.0. Their density-of-states mass, with all bands and valleys, is 21.1 mₑ. At the edge's own wavevector, the next band lies 0.05 eV higher. Among the states within 0.1 eV of the edge, that vertical distance falls to zero.", "Holes, whose edge lies at Γ: 1.29 mₑ along a, 330 along c and 670 along b, with a harmonic mean of 3.86. Their density-of-states mass, with all bands and valleys, is 9.23 mₑ. At the edge's own wavevector, the next band lies 0.01 eV lower. Among the states within 0.1 eV of the edge, that vertical distance falls to zero."], "on_the_method": {"known_error": "We have no test on bands as narrow as its electrons' and holes', whose masses depend strongly on the functional, and whose real carriers often hop as small polarons."}}, "run_times": {"this_property": ["r²SCAN single point with band energies, 5 runs (40 atoms, 18 k-points): from 16 s (bands at 27 k-points) to 2.8 min (bands at 320 k-points) on 16 vCPUs, summing to 8.7 min.", "BoltzTraP2, band interpolation and Boltzmann transport (40 atoms, 52 bands, 402 irreducible k-points): 12 s on 4 vCPUs (Intel Xeon).", "Together these used 2.3 vCPU-hours."]}}